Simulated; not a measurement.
{"title": "Os dissolved in Ta₅N₆", "series": ["Guests in Ta₅N₆, between the sites", "Guests in Ta₅N₆, on the N site", "Guests in Ta₅N₆, on the Ta site", "Os in conducting nitrides, between the sites", "Os in conducting nitrides, on a metal's site", "Os in conducting nitrides, on a non-metal's site"], "method": "Plane-wave PAW DFT in our DFT code, in a neutral periodic cell of the ideal crystal, of fixed size, at 0 K, with no zero-point energy or spin–orbit coupling. The learned potential PET-MAD-S 1.6 proposed starting structures, and gives none of the values. r²SCAN relaxed them with quicker settings: a 2×2×1 k-mesh, a smearing of 0.2 eV, coarser grids, larger cores for a host's late metals, and plane waves that fade out around 390 eV. r²SCAN's energies are single points at those structures, on a 7×7×3 mesh (interpolated from a coarser one) with that cutoff at 570 eV and a search for lower electronic and magnetic states, and are extrapolated from a smearing of 0.1 eV to none. PBEsol, RPBE and optB86b-vdW gave single points on the coarse mesh, with spin only where r²SCAN has moments and with those structures stretched to each one's own lattice, and take r²SCAN's correction for the mesh. Tantalum has 13 valence electrons.", "definitions": "A solution energy is that of putting one guest atom in the crystal, and is positive where that costs energy. The guest comes from hexagonal close-packed Os. A removed host atom joins its own pure element (body-centred cubic Ta; N₂ gas), so energies for different sites aren't for one equilibrium. A relaxation volume is by how much the defect would swell the crystal at a fixed shape (which the bulk modulus also assumes), from the cell's pressure. The strain energy is roughly what that swelling would take off the solution energy, and hasn't been taken off.", "known_errors": "These solution energies haven't been checked against measurements. In tests, a final mesh 1.6 times as dense moved 9 solution energies by 0.03 eV on average (0.9% of their size, and 0.06 eV at most). Cells of twice the size moved 15 solution energies by 0.05 eV on average (1.4% of their size, and 0.19 eV at most). VASP in our DFT code's place moved 9 solution energies by 0.01 eV on average (0.3% of their size, and 0.03 eV at most).", "host": {"name": "Ta₅N₆", "structure": "Nb₅N₆ type, with ordered metal vacancies", "space_group": "P6_3/mcm (193)", "r²SCAN lattice constants, Å": [5.186, 5.186, 10.42], "r²SCAN bulk modulus, GPa": 306, "supercell": "176 sites, at least 10.37 Å from their images", "formation energy, eV per atom": {"r²SCAN": -1.3, "PBEsol": -1.31, "RPBE": -0.93, "optB86b-vdW": -1.3}, "r²SCAN mean Bader charges, e": {"Ta": 2.05, "N": -1.71}}, "sites": {"on the Ta site": {"solution energy, eV": {"against pure Ta": {"r²SCAN": 3.57, "PBEsol": 3.95, "RPBE": 3.63, "optB86b-vdW": 3.81}}, "agreement": "r²SCAN, PBEsol, RPBE and optB86b-vdW put it from 3.57 to 3.95 eV, a spread of 11% of r²SCAN's value.", "in r²SCAN": {"guest's nearest atoms' distances, Å": {"N": [2.15, 2.15, 2.15, 2.15, 2.15, 2.15], "Ta": [2.78, 2.78, 2.79]}, "guest's Bader charge, e": 1.09, "guest's Bader volume, Å³": 12.9, "guest's moment, μB": 0.0, "relaxation volume, Å³": -0.4, "those distances in the perfect crystal, Å": {"N": [2.13, 2.13, 2.13, 2.13, 2.13, 2.13]}, "guest's distance from the site, Å": 0.0, "largest move of a host atom, Å": 0.21, "strain energy of the fixed cell, eV": 0.0, "atoms around the guest (x y z from it, Å)": "N 0.87 1.45 -1.34; N -1.69 0.03 -1.34; N -0.87 1.45 1.34; N -0.82 -1.47 1.34; N 1.69 0.03 1.34; N 0.82 -1.48 -1.34; Ta 2.41 1.39 0.00; Ta 0.00 -2.78 0.00; Ta -2.41 1.39 0.00; Ta -0.85 1.54 -2.65; Ta 1.76 -0.04 -2.65; Ta -1.76 -0.04 2.65; Ta 0.85 1.54 2.65; Ta 0.91 -1.51 2.65; Ta -0.91 -1.50 -2.65", "each Wyckoff site's energy over the lowest, with the quicker settings, eV": [["4d", 0.0], ["6g", 1.19]]}}, "on the N site": {"solution energy, eV": {"against pure N": {"r²SCAN": 5.43, "PBEsol": 5.74, "RPBE": 4.9, "optB86b-vdW": 5.54}}, "agreement": "r²SCAN, PBEsol, RPBE and optB86b-vdW put it from 4.90 to 5.74 eV, a spread of 15% of r²SCAN's value.", "in r²SCAN": {"guest's nearest atoms' distances, Å": {"Ta": [2.4, 2.4, 2.58, 2.59], "N": [2.46, 2.46, 2.55, 2.56]}, "guest's Bader charge, e": -0.76, "guest's Bader volume, Å³": 17.6, "guest's moment, μB": 0.0, "relaxation volume, Å³": 8.8, "those distances in the perfect crystal, Å": {"Ta": [2.13, 2.13, 2.18, 2.18, 2.19], "N": [2.68]}, "guest's distance from the site, Å": 1.03, "largest move of a host atom, Å": 0.15, "strain energy of the fixed cell, eV": 0.04, "atoms around the guest (x y z from it, Å)": "Ta 1.75 -1.53 -0.60; Ta 1.74 1.54 -0.59; N -0.08 -1.55 -1.90; N -0.08 1.56 -1.90; N -1.91 -1.55 0.68; N -1.91 1.57 0.68; Ta -0.20 -1.51 2.08; Ta -0.20 1.52 2.08; Ta 2.43 0.00 1.97; N 2.51 0.01 -1.90; N 0.72 -3.01 0.69; N 0.72 3.02 0.69; Ta -0.93 -3.11 -0.59; Ta -0.93 3.12 -0.59; N -2.73 0.01 -1.87; Ta 0.75 0.01 -3.24; Ta -2.71 0.01 2.04; N 0.71 0.00 3.33"}}, "added, as an interstitial": {"solution energy, eV": {"r²SCAN": 5.55, "PBEsol": 5.36, "RPBE": 5.72, "optB86b-vdW": 5.32}, "agreement": "r²SCAN, PBEsol, RPBE and optB86b-vdW put it from 5.32 to 5.72 eV, a spread of 7% of r²SCAN's value.", "in r²SCAN": {"form": "The guest lies off the sites, 2.03 Å from the nearest.", "guest's nearest atoms' distances, Å": {"N": [2.11, 2.11, 2.16, 2.16, 2.19, 2.2], "Ta": [2.74]}, "guest's Bader charge, e": 0.97, "guest's Bader volume, Å³": 12.5, "guest's moment, μB": 0.0, "relaxation volume, Å³": 7.4, "atoms around the guest (x y z from it, Å)": "N -0.87 1.27 -1.44; N 0.87 1.33 1.39; N 1.72 -0.26 -1.28; N -1.73 -0.23 1.28; N 0.83 -1.63 1.21; N -0.84 -1.64 -1.19; Ta -0.11 2.73 0.00; Ta -2.51 1.32 0.02; Ta 2.56 1.28 -0.03; Ta 0.84 1.23 -2.72; Ta -0.86 1.26 2.73; Ta 1.69 -0.21 2.69; Ta -1.71 -0.24 -2.70; Ta -0.86 -1.68 2.66; Ta 0.84 -1.71 -2.65; Ta 2.74 -1.82 0.03; Ta -2.77 -1.80 -0.02; Ta -0.02 -3.34 0.01; N 1.67 2.68 -1.31", "strain energy of the fixed cell, eV": 0.03}}}, "notes_on_the_results": {"doubts": ["In r²SCAN this ideal crystal would gain by forming vacancies at any chemical potentials, so a real one probably differs from it, and nothing is given for an equilibrium."]}, "run_times": ["r²SCAN relaxation of the perfect supercell, in our DFT code (176 atoms): 78 s on 16 vCPUs (AMD EPYC).", "r²SCAN single points at the full cutoff, on the fine mesh with a search for lower electronic states, and on the coarse mesh, in our DFT code, 6 runs (176 to 177 atoms): 43 to 62 s each on one H100.", "single points in PBEsol, RPBE, optB86b-vdW, in our DFT code, 4 runs (176 to 177 atoms): 14 to 28 s each on one H100.", "relaxations of a reference crystal or molecule in each functional, in our DFT code, 8 runs (1 to 22 atoms): 7 to 62 s each on 8 vCPUs (AMD EPYC).", "a search for single sites' forms with the learned potential PET-MAD-S 1.6, which only proposes structures, 2 runs (176 atoms): 101 to 203 s each on 4 vCPUs (AMD EPYC).", "r²SCAN relaxations of one site, in our DFT code, 2 runs (176 atoms): 595 to 837 s each on 8 vCPUs (AMD EPYC 9755).", "a search for forms and paths with the learned potential PET-MAD-S 1.6, which only proposes structures (177 atoms): 4,840 s on 8 vCPUs (Intel Xeon).", "a stretch of the search for the lowest path, which is many r²SCAN relaxations and elastic bands, in our DFT code (177 atoms): 2,181 s on one H100."]}